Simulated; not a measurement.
{"series": "Substitution in water of C[Si](C)(C)O[Si:1](C)(C)[O:2][Si](C)(C)C, with 3 further water molecules", "what_changes": "the etchant", "about": "These values are gathered from the members' own records, and the series may have further members that aren't given here. A pair of members is compared in the methods that have both. The methods disagree on it if two put it in opposite orders, each by more than any stated margin, and it's otherwise too close to tell if one is within that margin. Signs are counted likewise. A percentage is null where the mean size is within the margin. Agreement between methods doesn't show that they're right.", "quantities": [{"quantity": "the free-energy barrier at 25 °C, in kJ/mol, as the largest rise from the separate reactants, their complex or an intermediate", "methods_and_checks": ["Each cluster is a free molecule, whose name gives the bond that breaks after a dash, or as atoms 1 and 2 of its SMILES, and one step's rate isn't a film's etch rate. The functionals' values are def2-TZVPD single points by PySCF 2.15.1, in SMD water unless another continuum is named, on B3LYP-D4's structures, which a learned potential proposed, and with B3LYP-D4's vibrations. Any CCSD(T) is Psi4 1.11's DLPNO, with MP2's correction to the basis limit and ωB97M-V's solvation. The separate reactants are the cluster alone, and the etchant with its waters, each at 1 mol/L but for water, which is pure. Every method's barrier is along the path whose top is the lowest found by ωB97M-V, though it may start from a minimum beside that path, and every method's highest free energy is on that same path, which needn't be the lowest by the other methods. These calculations missed their check against measurements. ωB97M-V's barriers are 13 kJ/mol (17%) off on average for molecules in water, and order 49 of 53 clearly different pairs rightly, but its differences are about as far off as the measured ones are large. Against films' etch rates it's 27 kJ/mol (30%) off for Si, Ge and their compounds, and 44 (54%) too low for metals' oxides. It orders only 24 of 35 clear pairs of films rightly, and wrongly makes nitride faster than silica in dilute HF, and Ge slower than Si in H₂O₂.", "Water's own path also runs in such a bath, so a barrier above water's doesn't mean that this etchant slows the step.", {"for": ["H₃O⁺ (hydrolysis)"], "about": "H₃O⁺ has to stay beside the bond, and one of its own few waters attacks, so its barrier is probably higher than in a bath. "}], "members": [{"member": "OH⁻", "note": "Associative.", "ωB97M-V": 87.4, "PBE0-D3(BJ)": 99.7, "r²SCAN-D4": 90.4, "LC-ωPBE-D3(BJ)": 102.5, "ωB97M-V in C-PCM": 89.0}, {"member": "H₃O⁺ (hydrolysis)", "note": "Direct. Its record lists a doubt.", "PBE0-D3(BJ)": 91.5, "r²SCAN-D4": 91.6, "LC-ωPBE-D3(BJ)": 91.2, "ωB97M-V in C-PCM": 92.7}]}, {"quantity": "the path's highest free energy above the separate reactants at 25 °C, in kJ/mol", "methods_and_checks": ["Each cluster is a free molecule, whose name gives the bond that breaks after a dash, or as atoms 1 and 2 of its SMILES, and one step's rate isn't a film's etch rate. The functionals' values are def2-TZVPD single points by PySCF 2.15.1, in SMD water unless another continuum is named, on B3LYP-D4's structures, which a learned potential proposed, and with B3LYP-D4's vibrations. Any CCSD(T) is Psi4 1.11's DLPNO, with MP2's correction to the basis limit and ωB97M-V's solvation. The separate reactants are the cluster alone, and the etchant with its waters, each at 1 mol/L but for water, which is pure. Every method's barrier is along the path whose top is the lowest found by ωB97M-V, though it may start from a minimum beside that path, and every method's highest free energy is on that same path, which needn't be the lowest by the other methods. These calculations missed their check against measurements. ωB97M-V's barriers are 13 kJ/mol (17%) off on average for molecules in water, and order 49 of 53 clearly different pairs rightly, but its differences are about as far off as the measured ones are large. Against films' etch rates it's 27 kJ/mol (30%) off for Si, Ge and their compounds, and 44 (54%) too low for metals' oxides. It orders only 24 of 35 clear pairs of films rightly, and wrongly makes nitride faster than silica in dilute HF, and Ge slower than Si in H₂O₂.", "Water's own path also runs in such a bath, so a barrier above water's doesn't mean that this etchant slows the step.", {"for": ["H₃O⁺ (hydrolysis)"], "about": "H₃O⁺ has to stay beside the bond, and one of its own few waters attacks, so its barrier is probably higher than in a bath. "}], "members": [{"member": "OH⁻", "ωB97M-V": 87.4, "PBE0-D3(BJ)": 99.7, "r²SCAN-D4": 90.4, "LC-ωPBE-D3(BJ)": 102.5, "ωB97M-V in C-PCM": 89.0}, {"member": "H₃O⁺ (hydrolysis)", "PBE0-D3(BJ)": 91.5, "r²SCAN-D4": 91.6, "LC-ωPBE-D3(BJ)": 91.2, "ωB97M-V in C-PCM": 92.7}]}]}